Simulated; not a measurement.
{"material": "Fm-3m BaTe(100) on Im-3 IrP₃(100)", "family": "junctions of semiconductors and insulators", "design": {"substrate": "IrP3", "film": "BaTe", "fit": 1}, "method": "One abrupt interface between two stoichiometric slabs in vacuum, at 0 K, with the film strained to the substrate. Indices are on the axes of each space group's standard setting. Each crystal was relaxed beforehand in r²SCAN+rVV10 in VASP. The learned potential PET-MAD ranked its faces and endings, and with D3 chose the arrangement, and but for magnetic metals and some other magnets set the film's thinning and inner displacements and each slab's far face, which DFT holds as they are. r²SCAN+rVV10 in our DFT code (PAW, 480 eV, dipole correction) relaxed up to 6 Å on each side of the interface, and the same atoms of each slab alone, for up to three pairs of endings. The values are those of the pair with the highest work of separation less the cost of its two cuts, which is the potential's less what the bare slabs gain in DFT. Band edges are those of the unstrained bulk crystals in HSE06, plus any spin–orbit shift from r²SCAN in VASP, lined up by the atoms' potentials in each slab's middle, and followed to the interface along any field there.", "check_against_measurements": {"summary": "The valence offsets were compared with published measurements on 103 pairs, whatever face was measured, and the conduction offsets on 40, many of them derived from measured gaps. They were 0.91 and 0.93 eV off (root mean square). Half of the valence offsets were within 0.38 eV, but 19 missed by over 1 eV, and the worst by 3.9 eV. Sorted afterwards, those with a face that is said to be made neutral by a partly filled plane, or with a warning of a field, did no better than predicting no change, and those with a gap of over 6 eV were about 1.2 eV off. The work and the dipole are unchecked. About a fifth of the library was added after this comparison: most of its magnets, ordered alloys and semimetals, every crystal of over 24 atoms, and those with Pr, Nd or a noble gas.", "properties": {"valence offset": {"bar": "missed, with a mean error in a change of 0.92 eV, against a bar of 0.35 and 1.76 for predicting no change", "least_change_taken_as_resolved": "0.95 eV"}, "conduction offset": {"bar": "missed, with a mean error in a change of 0.70 eV, against a bar of 0.35 and 1.42 for predicting no change", "least_change_taken_as_resolved": "0.95 eV"}}}, "known_limit": "Our DFT code often warns that a k-mesh, which is shifted off Γ, lacks the crystal's symmetry. For 107 bulk crystals with that warning, the HSE06 gaps were within 0.1 eV of VASP's. Its effect on the slabs is untested.", "warnings": ["Nothing tests how far the two crystals would react in time, or whether this interface could be grown. Other faces, endings or oxygen contents can give very different values."], "caution": "Some of these results are doubtful; see the notes after them.", "substrate": {"formula": "IrP3", "space_group": "Im-3", "lattice_lengths_A": [8.019, 8.019, 8.019], "face": "(100)", "cells_in_the_ending": 1, "outer_planes_before_relaxing": "P₂, P₄ at 1.1 Å, Ir₄ at 2.0 Å, P₄ at 2.9 Å (the cut goes through a plane of P₄, and leaves it partly filled, with P₂)", "on_the_relaxed_bare_face": "each element's outermost atom lies at a depth of 0.0 Å for P and 1.4 Å for Ir", "hse06_gap_eV": 0.7, "r2scan_rvv10_gap_without_spin_orbit_coupling_eV": 0.28, "spin_orbit_coupling_included": true, "bare_ionisation_energy_eV": 4.88, "bare_electron_affinity_eV": 4.18}, "film": {"formula": "BaTe", "space_group": "Fm-3m", "lattice_lengths_A": [7.02, 7.02, 7.02], "face": "(100)", "cells_in_the_ending": 1, "outer_planes_before_relaxing": "BaTe, BaTe at 3.5 Å", "on_the_relaxed_bare_face": "each element's outermost atom lies at a depth of 0.0 Å for Te and 0.1 Å for Ba", "note": "The lattice lengths are the unstrained crystal's, and the bare levels the strained film's.", "hse06_gap_eV": 2.04, "r2scan_rvv10_gap_without_spin_orbit_coupling_eV": 1.92, "spin_orbit_coupling_included": true, "bare_ionisation_energy_eV": 4.64, "bare_electron_affinity_eV": 2.6}, "fit": "5 cells of BaTe(100) on 2 of IrP₃(100), with [031] along [01-1], in 128.6 Å² and 252 atoms; the film is strained by +2.2% and +2.2% in the plane and −0.4% along its normal", "values": {"valence_offset_eV": -1.17, "conduction_offset_eV": 0.17, "work_of_separation_J_per_m2": 0.68, "shortest_distance_across_A": 2.53, "interface_dipole_eV": -1.41, "alignment": "straddling (type I), with the lower conduction edge in IrP₃ and the higher valence edge in IrP₃"}, "standard_errors": {}, "definitions": {"valence_offset_eV": "The film's valence edge less the substrate's.", "conduction_offset_eV": "The film's conduction edge less the substrate's.", "work_of_separation_J_per_m2": "The energy to part the interface into two relaxed slabs, with the film still strained.", "shortest_distance_across_A": "The shortest distance between an atom of the substrate and one of the film.", "interface_dipole_eV": "How far joining raises the film's levels against the substrate's, from where a common vacuum level puts them."}, "search": ["the learned potential PET-MAD, with D3's dispersion, relaxed 32 placings, and has a work of separation of 0.66 J/m² for this one", "IrP₃ ends, before relaxing and in one cell of its face, in P₂, P₄ at 1.1 Å, Ir₄ at 2.0 Å, P₄ at 2.9 Å (the cut goes through a plane of P₄, and leaves it partly filled, with P₂)", "BaTe ends, before relaxing and in one cell of its face, in BaTe, BaTe at 3.5 Å"], "other_endings": [], "bonding": "shortest distance across 2.53 Å (Te–P, the film's atom first); contacts within 1.17 times their covalent radii and 0.7 Å of both atoms' shortest: Te–P 1.6 per nm² at 2.53 Å, Ba–P 4.7 per nm² at 3.08–3.53 Å, Ba–Ir 1.6 per nm² at 3.86 Å", "structure": {"cell_A": [[8.019, 8.019, 0.0], [-8.019, 8.019, 0.0], [0.0, 0.0, 56.0]], "symbols": "P P P P P P Ir Ir Ir Ir P P P P P P P P P P P P Ir Ir Ir Ir P P P P P P P P P P P P Ir Ir Ir Ir P P P P P P P P P P P P Ir Ir Ir Ir P P P P P P P P P P P P Ir Ir Ir Ir P P P P P P P P P P P P Ir Ir Ir Ir P P P P P P P P P P P P Ir Ir Ir Ir P P P P P P P P P P P P Ir Ir Ir Ir P P P P P P P P P P P P Ir Ir Ir Ir P P P P P P P P P P P P Ir Ir Ir Ir P P P P P P P P P P P P Ir Ir Ir Ir P P P P P P P P P P P P Ir Ir Ir Ir P P P P P P Ba Te Ba Te Ba Te Ba Te Ba Te Ba Te Ba Te Ba Te Ba Te Ba Te Ba Te Ba Te Ba Te Ba Te Ba Te Ba Te Ba Te Ba Te Ba Te Ba Te Ba Te Ba Te Ba Te Ba Te Ba Te Ba Te Ba Te Ba Te Ba Te Ba Te", "substrate_atoms": 192, "positions_from_the_learned_potential_A": [[-0.01, 10.89, 6.68], [-0.0, 13.16, 6.67], [-5.09, 8.02, 7.34], [-2.94, 8.02, 7.34], [4.0, 5.03, 7.59], [-4.02, 11.01, 7.59], [1.95, 6.0, 8.11], [-1.96, 10.03, 8.12], [-1.96, 14.03, 8.12], [1.95, 2.02, 8.11], [-0.0, 6.93, 8.95], [-0.0, 1.09, 8.95], [1.13, 4.01, 8.98], [-1.14, 12.03, 8.98], [2.89, 6.84, 10.06], [-2.89, 9.2, 10.06], [5.13, 6.84, 10.06], [-5.14, 9.2, 10.06], [-1.17, 12.03, 11.21], [1.17, 4.01, 11.21], [0.0, 1.12, 11.27], [0.0, 6.91, 11.27], [-2.0, 10.02, 12.08], [2.0, 6.01, 12.08], [2.0, 2.0, 12.08], [6.01, 6.01, 12.08], [-4.01, 10.91, 12.91], [4.01, 5.12, 12.91], [-2.84, 8.02, 12.97], [-5.18, 8.02, 12.97], [-1.12, 10.86, 14.08], [1.12, 5.18, 14.08], [1.12, 2.84, 14.08], [-1.12, 13.2, 14.08], [-5.18, 8.02, 15.2], [-2.84, 8.02, 15.2], [4.01, 5.12, 15.25], [-4.01, 10.91, 15.25], [2.0, 6.01, 16.09], [-2.0, 10.02, 16.09], [6.01, 6.01, 16.09], [2.0, 2.0, 16.09], [-0.0, 6.9, 16.92], [0.0, 1.12, 16.92], [1.17, 4.01, 16.98], [-1.17, 12.03, 16.98], [2.89, 6.85, 18.09], [-2.89, 9.19, 18.09], [5.12, 6.85, 18.09], [-5.12, 9.19, 18.09], [-1.17, 12.03, 19.21], [1.17, 4.01, 19.21], [0.0, 1.12, 19.26], [-0.0, 6.9, 19.26], [-2.0, 10.02, 20.1], [2.0, 6.01, 20.1], [2.0, 2.0, 20.1], [6.01, 6.01, 20.1], [-4.01, 10.91, 20.93], [4.01, 5.12, 20.93], [-2.84, 8.02, 20.99], [-5.18, 8.02, 20.99], [-1.12, 10.86, 22.1], [1.12, 5.18, 22.1], [1.12, 2.84, 22.1], [-1.12, 13.2, 22.1], [-5.18, 8.02, 23.22], [-2.84, 8.02, 23.22], [4.01, 5.12, 23.27], [-4.01, 10.91, 23.27], [2.0, 6.01, 24.11], [-2.0, 10.02, 24.11], [6.01, 6.01, 24.11], [2.0, 2.0, 24.11], [0.0, 6.91, 24.91], [0.0, 1.11, 24.89], [1.17, 4.01, 24.97], [-1.17, 12.03, 24.97], [2.89, 6.85, 26.12], [-2.9, 9.19, 26.12], [5.13, 6.86, 26.12], [-5.13, 9.18, 26.12], [-1.16, 12.02, 27.17], [1.16, 4.02, 27.18], [0.01, 1.1, 27.2], [-0.01, 6.92, 27.24], [-1.98, 10.03, 28.07], [1.98, 6.0, 28.08], [1.96, 2.0, 28.06], [-1.95, 14.04, 28.06], [-4.02, 11.0, 28.61], [4.02, 5.04, 28.61], [-2.96, 8.02, 28.85], [-5.16, 8.0, 28.95], [0.44, 5.05, 29.78], [0.22, 2.75, 29.58], [-0.01, 2.87, 6.68], [-0.0, 5.14, 6.67], [2.93, 8.02, 7.34], [5.08, 8.02, 7.34], [-4.01, 5.03, 7.59], [4.0, 11.01, 7.59], [1.95, 14.02, 8.11], [-1.96, 2.01, 8.12], [-1.96, 6.01, 8.12], [1.95, 10.03, 8.11], [-0.0, 14.95, 8.95], [-0.0, 9.11, 8.95], [1.13, 12.03, 8.98], [-1.14, 4.01, 8.98], [-5.13, 6.84, 10.06], [5.13, 9.2, 10.06], [-2.89, 6.84, 10.06], [2.88, 9.2, 10.06], [-1.17, 4.01, 11.21], [1.17, 12.03, 11.21], [0.0, 9.13, 11.27], [0.0, 14.93, 11.27], [-2.0, 2.0, 12.08], [-6.01, 6.01, 12.08], [2.0, 10.02, 12.08], [-2.0, 6.01, 12.08], [4.01, 10.91, 12.91], [-4.01, 5.12, 12.91], [5.18, 8.02, 12.97], [2.84, 8.02, 12.97], [-1.12, 2.84, 14.08], [1.12, 13.2, 14.08], [1.12, 10.86, 14.08], [-1.12, 5.18, 14.08], [2.84, 8.02, 15.2], [5.18, 8.02, 15.2], [-4.01, 5.12, 15.25], [4.01, 10.91, 15.25], [-6.01, 6.01, 16.09], [-2.0, 2.0, 16.09], [-2.0, 6.01, 16.09], [2.0, 10.02, 16.09], [0.0, 14.92, 16.92], [-0.0, 9.13, 16.92], [1.17, 12.03, 16.98], [-1.17, 4.01, 16.98], [-5.12, 6.85, 18.09], [5.12, 9.19, 18.09], [-2.89, 6.85, 18.09], [2.89, 9.19, 18.09], [-1.17, 4.01, 19.21], [1.17, 12.03, 19.21], [-0.0, 9.13, 19.26], [0.0, 14.92, 19.26], [-2.0, 2.0, 20.1], [-6.01, 6.01, 20.1], [2.0, 10.02, 20.1], [-2.0, 6.01, 20.1], [4.01, 10.91, 20.93], [-4.01, 5.12, 20.93], [5.18, 8.02, 20.99], [2.84, 8.02, 20.99], [-1.12, 2.84, 22.1], [1.12, 13.2, 22.1], [1.12, 10.86, 22.1], [-1.12, 5.18, 22.1], [2.84, 8.02, 23.22], [5.18, 8.02, 23.22], [-4.01, 5.12, 23.27], [4.01, 10.91, 23.27], [-6.01, 6.01, 24.11], [-2.0, 2.0, 24.11], [-2.0, 6.01, 24.11], [2.0, 10.02, 24.11], [-0.0, 14.92, 24.89], [-0.0, 9.13, 24.92], [1.17, 12.03, 24.99], [-1.17, 4.01, 24.99], [-5.15, 6.82, 26.14], [5.15, 9.22, 26.14], [-2.9, 6.83, 26.12], [2.89, 9.21, 26.12], [-1.13, 4.03, 27.23], [1.13, 12.01, 27.22], [0.02, 9.12, 27.24], [-0.01, 14.95, 27.2], [-1.92, 2.02, 28.07], [1.91, 14.02, 28.08], [2.03, 9.99, 28.03], [-2.04, 6.05, 28.02], [4.04, 11.01, 28.63], [-4.04, 5.04, 28.63], [5.15, 8.04, 28.93], [2.96, 8.02, 28.86], [-0.21, 13.3, 29.57], [-0.41, 11.0, 29.77], [-3.17, 6.44, 49.25], [-4.77, 9.65, 49.33], [-4.77, 9.66, 45.87], [-3.17, 6.45, 45.85], [-3.17, 6.45, 42.36], [-4.78, 9.65, 42.36], [-4.78, 9.65, 38.86], [-3.17, 6.45, 38.86], [-3.16, 6.48, 35.39], [-4.77, 9.71, 35.35], [-4.95, 9.59, 31.74], [-3.1, 6.52, 32.03], [1.65, 4.84, 49.25], [0.04, 8.05, 49.33], [0.04, 8.05, 45.87], [1.64, 4.85, 45.85], [1.64, 4.84, 42.36], [0.03, 8.05, 42.36], [0.03, 8.05, 38.86], [1.64, 4.84, 38.86], [1.6, 4.84, 35.43], [0.04, 8.05, 35.34], [0.06, 8.05, 31.63], [1.71, 4.89, 31.98], [3.25, 9.65, 49.25], [1.64, 12.86, 49.33], [1.65, 12.86, 45.87], [3.25, 9.66, 45.85], [3.24, 9.65, 42.36], [1.64, 12.86, 42.36], [1.64, 12.86, 38.86], [3.24, 9.65, 38.86], [3.24, 9.62, 35.4], [1.65, 12.86, 35.39], [1.89, 12.92, 31.81], [3.18, 9.61, 32.04], [-7.98, 8.05, 49.25], [-1.56, 3.24, 49.33], [-1.56, 3.24, 45.87], [-7.98, 8.05, 45.85], [-7.98, 8.05, 42.36], [-1.57, 3.24, 42.36], [-1.57, 3.24, 38.86], [-7.98, 8.05, 38.86], [-7.98, 8.04, 35.34], [-1.58, 3.25, 35.4], [-1.82, 3.2, 31.84], [0.02, 0.03, 31.95], [-1.56, 11.26, 49.25], [4.85, 6.45, 49.33], [4.85, 6.45, 45.87], [-1.57, 11.26, 45.85], [-1.57, 11.26, 42.36], [4.85, 6.45, 42.36], [4.85, 6.45, 38.86], [-1.57, 11.26, 38.86], [-1.52, 11.25, 35.42], [4.84, 6.39, 35.35], [5.01, 6.49, 31.74], [-1.66, 11.18, 31.99]], "relaxed_positions_A": [[-0.01, 10.89, 6.68], [-0.0, 13.16, 6.67], [-5.09, 8.02, 7.34], [-2.94, 8.02, 7.34], [4.0, 5.03, 7.59], [-4.02, 11.01, 7.59], [1.95, 6.0, 8.11], [-1.96, 10.03, 8.12], [-1.96, 14.03, 8.12], [1.95, 2.02, 8.11], [-0.0, 6.93, 8.95], [-0.0, 1.09, 8.95], [1.13, 4.01, 8.98], [-1.14, 12.03, 8.98], [2.89, 6.84, 10.06], [-2.89, 9.2, 10.06], [5.13, 6.84, 10.06], [-5.14, 9.2, 10.06], [-1.17, 12.03, 11.21], [1.17, 4.01, 11.21], [0.0, 1.12, 11.27], [0.0, 6.91, 11.27], [-2.0, 10.02, 12.08], [2.0, 6.01, 12.08], [2.0, 2.0, 12.08], [6.01, 6.01, 12.08], [-4.01, 10.91, 12.91], [4.01, 5.12, 12.91], [-2.84, 8.02, 12.97], [-5.18, 8.02, 12.97], [-1.12, 10.86, 14.08], [1.12, 5.18, 14.08], [1.12, 2.84, 14.08], [-1.12, 13.2, 14.08], [-5.18, 8.02, 15.2], [-2.84, 8.02, 15.2], [4.01, 5.12, 15.25], [-4.01, 10.91, 15.25], [2.0, 6.01, 16.09], [-2.0, 10.02, 16.09], [6.01, 6.01, 16.09], [2.0, 2.0, 16.09], [0.0, 6.9, 16.92], [0.0, 1.12, 16.92], [1.17, 4.01, 16.98], [-1.17, 12.03, 16.98], [2.89, 6.85, 18.09], [-2.89, 9.19, 18.09], [5.12, 6.85, 18.09], [-5.12, 9.19, 18.09], [-1.17, 12.03, 19.21], [1.17, 4.01, 19.21], [0.0, 1.12, 19.26], [0.0, 6.9, 19.26], [-2.0, 10.02, 20.1], [2.0, 6.01, 20.1], [2.0, 2.0, 20.1], [6.01, 6.01, 20.1], [-4.01, 10.91, 20.93], [4.01, 5.12, 20.93], [-2.84, 8.02, 20.99], [-5.18, 8.02, 20.99], [-1.12, 10.86, 22.1], [1.12, 5.18, 22.1], [1.12, 2.84, 22.1], [-1.12, 13.2, 22.1], [-5.18, 8.02, 23.22], [-2.84, 8.02, 23.22], [4.01, 5.12, 23.27], [-4.01, 10.91, 23.27], [2.0, 6.01, 24.11], [-2.0, 10.02, 24.11], [6.01, 6.01, 24.11], [2.0, 2.0, 24.11], [0.0, 6.9, 24.93], [0.0, 1.11, 24.9], [1.17, 4.01, 24.98], [-1.17, 12.03, 24.98], [2.89, 6.86, 26.13], [-2.89, 9.18, 26.13], [5.12, 6.86, 26.12], [-5.12, 9.18, 26.12], [-1.16, 12.02, 27.2], [1.16, 4.02, 27.2], [0.01, 1.1, 27.21], [-0.01, 6.92, 27.26], [-1.97, 10.03, 28.11], [1.97, 6.01, 28.11], [1.96, 2.01, 28.07], [-1.95, 14.03, 28.07], [-4.02, 11.01, 28.67], [4.03, 5.04, 28.67], [-3.0, 8.03, 28.9], [-5.16, 8.0, 28.94], [0.4, 5.03, 29.75], [0.18, 2.72, 29.61], [-0.01, 2.87, 6.68], [-0.0, 5.14, 6.67], [2.93, 8.02, 7.34], [5.08, 8.02, 7.34], [-4.01, 5.03, 7.59], [4.0, 11.01, 7.59], [1.95, 14.02, 8.11], [-1.96, 2.01, 8.12], [-1.96, 6.01, 8.12], [1.95, 10.03, 8.11], [-0.0, 14.95, 8.95], [-0.0, 9.11, 8.95], [1.13, 12.03, 8.98], [-1.14, 4.01, 8.98], [-5.13, 6.84, 10.06], [5.13, 9.2, 10.06], [-2.89, 6.84, 10.06], [2.88, 9.2, 10.06], [-1.17, 4.01, 11.21], [1.17, 12.03, 11.21], [0.0, 9.13, 11.27], [0.0, 14.93, 11.27], [-2.0, 2.0, 12.08], [-6.01, 6.01, 12.08], [2.0, 10.02, 12.08], [-2.0, 6.01, 12.08], [4.01, 10.91, 12.91], [-4.01, 5.12, 12.91], [5.18, 8.02, 12.97], [2.84, 8.02, 12.97], [-1.12, 2.84, 14.08], [1.12, 13.2, 14.08], [1.12, 10.86, 14.08], [-1.12, 5.18, 14.08], [2.84, 8.02, 15.2], [5.18, 8.02, 15.2], [-4.01, 5.12, 15.25], [4.01, 10.91, 15.25], [-6.01, 6.01, 16.09], [-2.0, 2.0, 16.09], [-2.0, 6.01, 16.09], [2.0, 10.02, 16.09], [0.0, 14.92, 16.92], [0.0, 9.13, 16.92], [1.17, 12.03, 16.98], [-1.17, 4.01, 16.98], [-5.12, 6.85, 18.09], [5.12, 9.19, 18.09], [-2.89, 6.85, 18.09], [2.89, 9.19, 18.09], [-1.17, 4.01, 19.21], [1.17, 12.03, 19.21], [0.0, 9.13, 19.26], [0.0, 14.92, 19.26], [-2.0, 2.0, 20.1], [-6.01, 6.01, 20.1], [2.0, 10.02, 20.1], [-2.0, 6.01, 20.1], [4.01, 10.91, 20.93], [-4.01, 5.12, 20.93], [5.18, 8.02, 20.99], [2.84, 8.02, 20.99], [-1.12, 2.84, 22.1], [1.12, 13.2, 22.1], [1.12, 10.86, 22.1], [-1.12, 5.18, 22.1], [2.84, 8.02, 23.22], [5.18, 8.02, 23.22], [-4.01, 5.12, 23.27], [4.01, 10.91, 23.27], [-6.01, 6.01, 24.11], [-2.0, 2.0, 24.11], [-2.0, 6.01, 24.11], [2.0, 10.02, 24.11], [-0.0, 14.93, 24.9], [-0.0, 9.13, 24.93], [1.17, 12.03, 25.0], [-1.16, 4.01, 25.0], [-5.14, 6.83, 26.14], [5.14, 9.21, 26.14], [-2.89, 6.84, 26.13], [2.89, 9.2, 26.13], [-1.12, 4.03, 27.25], [1.13, 12.01, 27.25], [0.02, 9.12, 27.26], [-0.01, 14.94, 27.21], [-1.91, 2.03, 28.09], [1.91, 14.01, 28.09], [2.02, 9.98, 28.08], [-2.02, 6.06, 28.08], [4.05, 11.0, 28.68], [-4.05, 5.04, 28.68], [5.15, 8.04, 28.93], [3.0, 8.01, 28.9], [-0.16, 13.32, 29.61], [-0.38, 11.02, 29.74], [-3.17, 6.44, 49.26], [-4.77, 9.65, 49.34], [-4.77, 9.65, 45.88], [-3.17, 6.44, 45.86], [-3.17, 6.44, 42.38], [-4.78, 9.65, 42.38], [-4.78, 9.65, 38.88], [-3.17, 6.44, 38.88], [-3.16, 6.48, 35.42], [-4.76, 9.72, 35.32], [-4.93, 9.58, 31.74], [-3.06, 6.5, 32.04], [1.65, 4.83, 49.26], [0.04, 8.04, 49.34], [0.04, 8.05, 45.88], [1.64, 4.84, 45.86], [1.64, 4.84, 42.38], [0.03, 8.04, 42.38], [0.03, 8.04, 38.88], [1.64, 4.84, 38.88], [1.58, 4.85, 35.45], [0.03, 8.04, 35.31], [0.04, 8.03, 31.56], [1.61, 4.86, 31.98], [3.25, 9.65, 49.26], [1.64, 12.86, 49.34], [1.65, 12.86, 45.88], [3.24, 9.65, 45.86], [3.24, 9.65, 42.38], [1.64, 12.86, 42.38], [1.64, 12.86, 38.88], [3.24, 9.65, 38.88], [3.22, 9.61, 35.43], [1.66, 12.86, 35.4], [1.88, 12.94, 31.88], [3.12, 9.59, 32.06], [-7.98, 8.04, 49.26], [-1.56, 3.23, 49.34], [-1.56, 3.24, 45.88], [-7.98, 8.05, 45.86], [-7.99, 8.04, 42.38], [-1.57, 3.23, 42.38], [-1.57, 3.23, 38.88], [-7.99, 8.04, 38.88], [-7.99, 8.04, 35.39], [-1.59, 3.23, 35.4], [-1.84, 3.14, 31.89], [0.02, 0.02, 32.03], [-1.56, 11.25, 49.26], [4.85, 6.44, 49.34], [4.85, 6.44, 45.88], [-1.57, 11.26, 45.86], [-1.57, 11.25, 42.38], [4.85, 6.44, 42.38], [4.85, 6.44, 38.88], [-1.57, 11.25, 38.88], [-1.51, 11.24, 35.45], [4.83, 6.37, 35.33], [4.98, 6.49, 31.74], [-1.55, 11.18, 31.98]], "largest_force_eV_per_A": 0.047}, "notes_on_the_results": {"warnings": ["Alone, the slab of IrP₃ has states deep in its gap, as a face that isn't fully reconstructed does. Its bare levels, the dipole and the work may therefore be far from a real surface's, and so may the line-up where the crystals hardly bond.", "The joined cell has next to no gap in r²SCAN, so the offsets depend on how the states there are filled.", "The joined cell has rearranged, moving an atom of P in IrP₃ by 1.6 Å, and another search could end elsewhere.", "Alone, the slab of IrP₃ has rearranged, moving an atom of P by 1.3 Å, much as in the joined cell. Its bare levels are that slab's, and the work is measured against it."]}, "run_times": ["structure search with the learned potential PET-MAD and D3 (252 atoms): 510 s on 16 vCPUs (AMD EPYC).", "r²SCAN+rVV10 potentials and edges of a bulk crystal in our DFT code, 2 runs (2 to 16 atoms): 5 to 9 s each on 16 vCPUs (AMD EPYC).", "HSE06 band edges of a bulk crystal in our DFT code, 2 runs (2 to 16 atoms): 9 to 12 s each on 16 vCPUs (AMD EPYC).", "r²SCAN+rVV10 relaxation of a slab in our DFT code, 3 runs (60 to 252 atoms): 46 to 940 s each on 16 vCPUs (Intel Xeon).", "r²SCAN+rVV10 single point of a slab in our DFT code, 3 runs (60 to 252 atoms): 52 to 328 s each on 16 vCPUs (Intel Xeon)."]}